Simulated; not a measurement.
{"property": "binding of a point defect to a dislocation", "host": "Au", "host_structure": "fcc", "dislocation": "1/2⟨110⟩ edge dislocation", "burgers_vector": "1/2⟨110⟩, 2.89 Å long", "line": "⟨112⟩", "glide_plane": "{111}", "defect": "Mn in place of Au", "series": ["Substitutes for Au, and its vacancy, at the 1/2⟨110⟩ edge dislocation in Au, by defect", "Mn in place of Au at the dislocations of Au, by dislocation", "Substitutional Mn at the 1/2⟨110⟩ edge dislocation in fcc elements, by host"], "definition": "The defect's energy in the perfect crystal less that at its best place found at the core, each over the same cell without it, so that a positive value means attraction. The defect is defined by the atoms added and removed, and may take any shape.", "cell": "A periodic cell of 744 atoms, 10.0 Å long along the line, has two straight dislocations of opposite sign. Each lies 26 Å from the nearest other, and the cell was strained to cancel its mean normal stresses across the line, which leaves shear stresses of up to 0.5 GPa. Like dislocations repeat every 45 Å on a glide plane, which makes a split or spread core narrower than a lone one. One dislocation takes the defect.", "method": "Plane-wave PAW DFT in our DFT code, at 0 K, with no vibrations or spin–orbit coupling. Every run has a cutoff of 330 eV (the middle of its fade, and below the program's default for many elements), with our DFT code's larger frozen core for Au, and Gaussian smearing of 0.25 eV. PBEsol relaxed the structures, at its own lattice. The values in r²SCAN and RPBE are single points on those, scaled to each one's own volume. Each supercell's energy follows our DFT code's search for lower electronic states, magnetic ones included. The reference is a perfect supercell of 288 atoms with the same length along the line. Forces are under 0.02 eV/Å, with the atoms over 12 Å across the line from the defect held, on a 1×1×2 k-mesh that is shifted by a quarter step. Half-shifted meshes of 1×2×6 and 3×3×6 in the two cells, run from the same moments with no new search, change PBEsol's binding by +0.02 eV, which is added to each method's value. They also decide between places within 0.08 eV.", "search": "At the core the learned potential PET-OMat made 38 relaxations, from unlike sites and from random leaps. DFT relaxed 6 structures: the lowest of those and some sites picked for their strain or bonding. The perfect crystal was searched likewise, with 1 in DFT.", "known_errors": "This kind of calculation narrowly missed its check against measurements. r²SCAN gave 9 of 13 bindings within a factor of 1.5 (median error 18%), while H in Al, N in Fe, O in Ta and Ag in Al were 36 to 70% too weak. Differences between like cases had 13 of 16 signs right, but a median error of 53%, where 50% was allowed. That covers only the hosts Al, Fe, Ni, Cu, Ag, Ta and W. In a test with embedded-atom potentials, this cell bound a vacancy 16% more strongly in Al and 26% more strongly in Cu than a cell over twice as wide. In 5 DFT repeats, a line at least half as long again changed the binding by 0.015 eV (3%) on average. In 11 random cases, a search twice as wide and from another seed changed none by over 0.03 eV (3%). On nine bindings in Al, Cu, Mo and W, eight of them in smaller cells, r²SCAN in VASP differed by 0.012 eV (2%) on average, and by at most 0.035 eV (9%). On 27 in Al, Nb and Ta it differed by 0.029 eV (4%) on average, and most for Fe, whose moments differed too: by 0.12 eV (14%) in Ta, and by 0.23 eV in Nb, where our DFT code found no binding. In 58 tests of r²SCAN, PBEsol and RPBE on small cells, these settings gave forces within 0.5% of those at 600 eV with the default cores.", "doubts": ["Some of these results are doubtful; see the notes after them."], "binding_energy_eV": {"PBEsol": 0.02, "r²SCAN": 0.02, "RPBE": 0.03}, "agreement": "At least one is within 0.03 eV of zero, so the sign is unsure. They span 0.01 eV, or 43% of their mean size.", "by_place": {"about": "PBEsol's binding at each unlike place that it relaxed, on the relaxations' mesh, plus the finer meshes' change of the best place's binding. So the other rows can be 0.1 eV off.", "columns": ["x from the core's middle (Å)", "y", "the clean site's volume (% over the crystal's)", "nearest atoms", "binding (eV)"], "rows": [[-2.9, -5.7, -0.7, "12 Au at 2.78–2.91 Å", 0.02], [4.2, -3.3, -0.9, "12 Au at 2.77–2.91 Å", 0.01], [-4.2, -0.9, -1.4, "11 Au at 2.70–2.91 Å", 0.0], [-5.5, -0.9, -1.3, "11 Au at 2.70–2.90 Å", 0.0], [15.3, -0.4, 0.0, "12 Au at 2.82–2.87 Å", -0.01, "between the dislocations"], [-4.7, 1.5, 5.3, "12 Au at 2.75–3.24 Å", -0.1]]}, "structures_in_PBEsol": {"about": "Of the main states. Atoms are given in Å from the guest, with z along the line, and at the core y normal to {111}. The crystal's nearest neighbours are 2.89 Å apart. A Löwdin charge depends on its basis, and suits only a comparison of the two places.", "clean_core": {"atoms_unlike_the_crystal's_by_common_neighbour_analysis_in_5.00_ang_of_line": {"hcp": 10, "other": 9}}, "at_the_core": {"ang_from_the_core's_middle": 6.4, "side": "the extra half-plane's (compressed)", "clean_site's_Voronoi_volume_percent_over_the_crystal's": -0.7, "nearest_atoms": "12 Au at 2.78–2.91 Å", "ang_off_its_site": 0.01, "host_atoms_that_moved_over_0.3_bonds": 0, "Lowdin_charge_e": 0.51, "moment_added_to_the_cell_muB": 4.2, "guest's_Hirshfeld_moment_muB": 3.96, "atoms": ["Mn 0.00 0.00 0.00", "Au 2.78 -0.02 -0.02", "Au -2.79 0.04 0.04", "Au -1.40 0.01 -2.45", "Au 1.40 -0.01 2.46", "Au -1.37 2.36 0.81", "Au 1.42 2.35 0.75", "Au 1.40 -0.02 -2.48", "Au -1.43 -2.34 -0.80", "Au -1.40 0.01 2.49", "Au 1.38 -2.37 -0.82", "Au -0.02 -2.36 1.66", "Au 0.02 2.36 -1.70", "Au -2.79 2.43 -1.65", "Au 0.03 2.39 3.29", "Au 2.82 -2.41 1.68", "Au -2.86 -2.35 1.71", "Au -0.02 -2.40 -3.33", "Au 2.83 2.40 -1.76"]}, "in_the_perfect_crystal": {"nearest_atoms": "12 Au at 2.85–2.86 Å", "ang_off_its_site": 0.0, "host_atoms_that_moved_over_0.3_bonds": 0, "Lowdin_charge_e": 0.52, "moment_added_to_the_cell_muB": 4.3, "guest's_Hirshfeld_moment_muB": 3.99, "atoms": ["Mn 0.00 0.00 0.00", "Au 2.85 0.00 0.00", "Au 1.42 -2.32 -0.83", "Au -1.42 0.00 2.47", "Au 1.42 0.00 2.47", "Au 0.00 -2.33 1.64", "Au -1.42 -2.32 -0.83", "Au -2.85 0.00 0.00", "Au -1.42 0.00 -2.47", "Au -1.42 2.33 0.83", "Au 1.43 0.00 -2.47", "Au 0.00 2.33 -1.64", "Au 1.43 2.33 0.83", "Au 2.89 -2.36 1.67", "Au -2.89 -2.36 1.67", "Au -2.89 2.36 -1.67", "Au 2.89 2.36 -1.67", "Au 0.00 -2.36 -3.35", "Au 0.00 2.36 3.34"]}}, "notes_on_the_results": {"doubts": ["The defect is hardly bound or is repelled, so the value is only that of the best place tried, 6 Å from the core's middle, and would tend to zero farther out."]}, "run_times": ["PBEsol relaxation of the host alone in the dipole's cell, with a search for lower electronic states, in our DFT code (744 atoms): 308 s on one H100.", "a search of a defect's sites and shapes, with the learned potential PET-OMat, 2 runs (288 to 744 atoms): 62 to 70 s each on 16 vCPUs (Intel Xeon).", "PBEsol relaxation of the defect in the dipole's cell, with a search for lower electronic states, in our DFT code, 6 runs (744 atoms): 217 to 253 s each on one H100.", "PBEsol single point of the host alone in the dipole's cell, on a finer mesh, in our DFT code (744 atoms): 56 s on one H100.", "PBEsol single point of the defect in the dipole's cell, on a finer mesh, in our DFT code, 3 runs (744 atoms): 201 to 321 s each on one H100.", "r²SCAN single point of the defect in the dipole's cell, with a search for lower electronic states, in our DFT code (744 atoms): 183 s on one H100.", "r²SCAN single point of the host alone in the dipole's cell, with a search for lower electronic states, in our DFT code (744 atoms): 338 s on one H100.", "RPBE single point of the defect in the dipole's cell, with a search for lower electronic states, in our DFT code (744 atoms): 173 s on one H100.", "RPBE single point of the host alone in the dipole's cell, with a search for lower electronic states, in our DFT code (744 atoms): 200 s on one H100.", "PBEsol relaxation of the host alone in the perfect supercell, with a search for lower electronic states, in our DFT code (288 atoms): 30 s on one H100.", "PBEsol relaxation of the defect in the perfect supercell, with a search for lower electronic states, in our DFT code (288 atoms): 42 s on one H100.", "PBEsol single point of the host alone in the perfect supercell, on a finer mesh, in our DFT code (288 atoms): 30 s on one H100.", "PBEsol single point of the defect in the perfect supercell, on a finer mesh, in our DFT code (288 atoms): 79 s on one H100.", "r²SCAN single point of the defect in the perfect supercell, with a search for lower electronic states, in our DFT code (288 atoms): 30 s on one H100.", "r²SCAN single point of the host alone in the perfect supercell, with a search for lower electronic states, in our DFT code (288 atoms): 42 s on one H100.", "RPBE single point of the defect in the perfect supercell, with a search for lower electronic states, in our DFT code (288 atoms): 26 s on one H100.", "RPBE single point of the host alone in the perfect supercell, with a search for lower electronic states, in our DFT code (288 atoms): 31 s on one H100."]}